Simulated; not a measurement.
{"subject": "Segregation of Ni to the Σ17 (410)[001] symmetric tilt boundary of Cu (fcc)", "series": ["Guests at the Σ17 (410)[001] symmetric tilt boundary of Cu (fcc), in which the guest changes", "Ni at the grain boundaries of Cu (fcc), in which the boundary changes", "Ni at the Σ17 (410)[001] symmetric tilt boundary of fcc metals, in which the host changes"], "method": "Plane-wave PAW r²SCAN, at a cutoff of 480 eV, with no spin–orbit coupling, zero-point energy or entropy. The periodic cell has 162 sites and one guest for every 0.79 nm² of the boundary, 9.1 Å from its images. Its size is fixed, and its second boundary, whose atoms are held, is 12.0 Å away. The learned potential PET-MAD proposed forms at the boundary from 24 starts. r²SCAN relaxed 10 of those forms, mostly the likeliest to be lowest. The perfect crystal, in a cell of 108 sites, was searched likewise. The starts had the guest both on sites and in holes, and an atom that it replaces goes to the perfect crystal. A guest beside a vacancy wasn't tried, and a large one may lie lower there. Relaxations ran to 0.015 eV/Å, looser than the program's default, on 4 k-points with a Gaussian smearing of 0.25 eV. Each energy is a single point on 32 k-points, at a smearing of 0.15 eV, with a search for lower electronic states, extrapolated to no smearing. In those the program solves a few k-points and interpolates to the rest, which isn't its default, and the search's trials take a coarser mesh. The other cells' meshes are about as dense. The other methods are such single points on r²SCAN's lowest structures, scaled to their own volume of Cu: PBEsol (360 eV, lengths × 0.9964) and RPBE (360 eV, lengths × 1.0269). Neighbours are an element's atoms up to 1.25 times as far as its nearest. A segregation energy is a form's energy less that of the guest's lowest form in the perfect crystal, so a negative one means that the boundary binds it. Whether the guest would dissolve or precipitate isn't tested.", "known_errors": "In our tests on 14 cases in metals, twice the area moved the lowest segregation energy by 0.04 eV on average (6% of the mean size, and at most 0.20 eV), and the change in the work of separation by 0.05 eV on average (5% of the mean size, and at most 0.39 eV). Harder searches on other potentials found a form over 0.05 eV lower, in the bulk or at the boundary, in none of 40 random cases, and on the faces in 1 of 40.", "lab_check": "This sort missed its lab check, of segregation energies in metals. Differences between guests' enthalpies in one metal were off by 0.43 eV, or 139% of their measured size. The median of three of our higher-energy boundaries stood for a polycrystal. Ours is the lowest site's energy at 0 K, while a measurement is made hot, and averages over many sites.", "clean_boundary": {"method": "r²SCAN", "crystal": "fcc", "sigma": 17, "disorientation_deg": 28.07, "energy_J_m2": 0.984, "excess_volume_A": 0.25, "work_of_separation_J_m2": 2.79, "roomiest_hole_radius_A": 2.03, "roomiest_hole_radius_in_the_bulk_A": 1.79, "repeat_in_coincidence_cells": 1, "found_by": "A search of 1,750 trials on interatomic potentials, ranked by the learned PET-MAD, varied the grains' slide, the boundary's number of atoms and its repeat, at the crystal's composition. r²SCAN relaxed the lowest candidates, and this is the lowest of those that ended soundly, or the simplest that ties with it."}, "in_the_perfect_crystal": [{"form": "in place of Cu", "r²SCAN": {"site_without_the_guest": {"neighbours": "12 Cu at a mean 2.53 Å", "Voronoi_volume_A3": 11.4}, "guest_to_neighbours_A": {"Cu": [2.51, 2.51, 2.52, 2.52, 2.52, 2.52, 2.52, 2.52, 2.52, 2.52, 2.52, 2.52]}, "guest_Voronoi_volume_A3": 11.3, "largest_move_of_the_host_A": 0.01, "guest_Bader_charge_e": -0.08}}], "at_the_boundary": [{"form": "in place of Cu, 3.2 Å from the plane", "such_places_per_nm2": 7.59, "r²SCAN": {"site_without_the_guest": {"neighbours": "12 Cu at a mean 2.53 Å", "Voronoi_volume_A3": 11.4}, "guest_to_neighbours_A": {"Cu": [2.46, 2.47, 2.47, 2.49, 2.49, 2.49, 2.52, 2.52, 2.52, 2.57, 2.57, 2.6]}, "guest_Voronoi_volume_A3": 11.2, "largest_move_of_the_host_A": 0.03, "guest_Bader_charge_e": -0.07, "segregation_energy_eV": 0.0}}, {"form": "in place of Cu, 1.9 Å from the plane", "such_places_per_nm2": 7.59, "r²SCAN": {"site_without_the_guest": {"neighbours": "12 Cu at a mean 2.56 Å", "Voronoi_volume_A3": 11.7}, "guest_to_neighbours_A": {"Cu": [2.36, 2.42, 2.42, 2.48, 2.54, 2.54, 2.57, 2.57, 2.58, 2.58, 2.59, 2.78]}, "guest_Voronoi_volume_A3": 11.5, "largest_move_of_the_host_A": 0.1, "guest_Bader_charge_e": -0.08, "segregation_energy_eV": 0.04}}, {"form": "in place of Cu, 1.5 Å from the plane", "such_places_per_nm2": 7.59, "r²SCAN": {"site_without_the_guest": {"neighbours": "11 Cu at a mean 2.51 Å", "Voronoi_volume_A3": 11.8}, "guest_to_neighbours_A": {"Cu": [2.37, 2.37, 2.45, 2.47, 2.47, 2.51, 2.53, 2.53, 2.57, 2.57, 2.63]}, "guest_Voronoi_volume_A3": 11.6, "largest_move_of_the_host_A": 0.05, "guest_Bader_charge_e": -0.06, "segregation_energy_eV": 0.04}}, {"form": "in place of Cu, 2.7 Å from the plane", "such_places_per_nm2": 7.59, "r²SCAN": {"site_without_the_guest": {"neighbours": "12 Cu at a mean 2.55 Å", "Voronoi_volume_A3": 11.6}, "guest_to_neighbours_A": {"Cu": [2.41, 2.41, 2.47, 2.49, 2.49, 2.5, 2.51, 2.52, 2.53, 2.58, 2.58, 2.87]}, "guest_Voronoi_volume_A3": 11.3, "largest_move_of_the_host_A": 0.11, "guest_Bader_charge_e": -0.08, "segregation_energy_eV": 0.05}}, {"form": "in place of Cu, 2.2 Å from the plane", "such_places_per_nm2": 7.59, "r²SCAN": {"site_without_the_guest": {"neighbours": "12 Cu at a mean 2.58 Å", "Voronoi_volume_A3": 11.9}, "guest_to_neighbours_A": {"Cu": [2.37, 2.42, 2.42, 2.52, 2.52, 2.53, 2.54, 2.57, 2.57, 2.58, 2.79, 2.8]}, "guest_Voronoi_volume_A3": 11.6, "largest_move_of_the_host_A": 0.12, "guest_Bader_charge_e": -0.09, "segregation_energy_eV": 0.05}}, {"form": "in place of Cu, on the plane (the tightest site)", "such_places_per_nm2": 3.79, "r²SCAN": {"site_without_the_guest": {"neighbours": "10 Cu at a mean 2.42 Å", "Voronoi_volume_A3": 10.8}, "guest_to_neighbours_A": {"Cu": [2.36, 2.36, 2.37, 2.37, 2.37, 2.37, 2.41, 2.42, 2.52, 2.52]}, "guest_Voronoi_volume_A3": 10.6, "largest_move_of_the_host_A": 0.03, "guest_Bader_charge_e": -0.17, "segregation_energy_eV": 0.06}}, {"form": "in place of Cu, on the plane (the roomiest site)", "such_places_per_nm2": 3.79, "r²SCAN": {"site_without_the_guest": {"neighbours": "14 Cu at a mean 2.78 Å", "Voronoi_volume_A3": 14.5}, "guest_to_neighbours_A": {"Cu": [2.57, 2.57, 2.61, 2.61, 2.64, 2.64, 2.81, 2.82, 2.82, 2.89, 2.89, 2.92, 2.92, 3.01]}, "guest_Voronoi_volume_A3": 14.3, "largest_move_of_the_host_A": 0.04, "guest_Bader_charge_e": 0.05, "segregation_energy_eV": 0.25}}], "lowest_form": {"segregation_energy_eV": {"r²SCAN": 0.0, "PBEsol": 0.01, "RPBE": 0.0}, "agreement": "In r²SCAN, PBEsol and RPBE the value is within 0.05 eV of zero."}, "cohesion": {"method": "The cell is parted at the weakest cut that was found for the clean boundary (others may be as weak) by 13 Å of vacuum, with a dipole correction, and relaxed. The change in the work of separation is the guest's energy on the faces less that in its lowest form at the boundary (Rice and Wang's measure), so a positive one strengthens it and a negative one embrittles it. This is ideal brittle parting, with no plasticity, and it matters only as far as the guest gathers there. r²SCAN relaxed 5 of the potential's forms on the faces.", "lab_check": "This sort passed its lab check, of the sign of a guest's effect on cohesion in metals. Most of those measurements are loose, and the size of the change is unchecked.", "with_the_guest_in_its_lowest_form_on_or_just_under_either_face": {"form": "in place of Cu, 2.0 Å beneath the outermost plane of a face", "r²SCAN": {"site_without_the_guest": {"neighbours": "12 Cu at a mean 2.51 Å", "Voronoi_volume_A3": 11.2}, "guest_to_neighbours_A": {"Cu": [2.38, 2.46, 2.46, 2.48, 2.51, 2.51, 2.51, 2.51, 2.53, 2.53, 2.57, 2.57]}, "guest_Voronoi_volume_A3": 11.0, "largest_move_of_the_host_A": 0.05, "guest_Bader_charge_e": -0.06, "change_in_work_function_eV": -0.02, "segregation_energy_eV": 0.0}, "change_in_work_of_separation_eV_per_guest": {"r²SCAN": -0.01, "PBEsol": 0.0, "RPBE": -0.01}, "at_this_coverage": {"r²SCAN": {"J_m2": 0.0, "percent_of_the_clean_work": -0.1}}, "agreement": "In r²SCAN, PBEsol and RPBE the value is within 0.05 eV of zero."}, "with_the_guest_left_where_that_cut_finds_it": "the same form"}, "structure": {"about": "The lowest form at the boundary, relaxed in r²SCAN, in Å, from the guest outwards. The boundary is normal to z.", "cell": [[5.363, -7.371, 0.0], [5.363, 7.371, 0.0], [0.0, 0.0, 23.923]], "atoms": "Ni 0.00 0.00 0.00; Cu 0.00 -1.37 2.04; Cu -1.78 0.40 1.66; Cu 1.78 0.40 1.67; Cu 1.78 -0.45 -1.68; Cu 0.00 1.29 -2.14; Cu -1.78 -0.45 -1.68; Cu 0.00 -2.20 -1.22; Cu 1.78 1.74 -0.41; Cu -1.78 1.74 -0.41; Cu -1.78 -1.80 0.46; Cu 1.78 -1.80 0.46; Cu 0.00 2.23 1.34; Cu 0.00 0.76 3.20; Cu 0.00 -0.90 -3.40; Cu 0.00 3.45 -0.82; Cu 3.58 0.00 0.00; Cu -3.58 0.00 0.00; Cu 0.00 -3.52 1.02; Cu 1.78 0.84 -3.86; Cu -1.79 0.84 -3.86; Cu -3.56 -1.39 2.05; Cu 3.57 -1.39 2.05; Cu 1.78 3.02 -2.57; Cu -1.79 3.02 -2.57; Cu 1.78 -2.63 -2.97; Cu -1.79 -2.63 -2.97; Cu 3.57 1.29 -2.14; Cu 1.79 3.85 1.01; Cu -1.79 3.85 1.01; Cu -3.58 1.29 -2.14; Cu 3.57 -2.21 -1.23; Cu -3.58 -2.21 -1.23; Cu 1.79 -3.93 -0.81; Cu -1.79 -3.93 -0.81; Cu 3.57 2.24 1.35; Cu -3.58 2.24 1.35; Cu 1.79 2.56 3.20; Cu -1.79 2.56 3.20; Cu 0.00 -1.39 4.35; Cu 1.78 -2.96 3.20; Cu -1.78 -2.97 3.21; Cu -3.57 0.75 3.20; Cu 3.57 0.75 3.20; Cu 3.57 -0.90 -3.40; Cu -3.58 -0.90 -3.40; Cu -0.01 2.60 -4.31; Cu -0.01 -4.35 -2.56; Cu 1.79 0.39 4.73; Cu -1.79 0.39 4.74; Cu 0.00 4.41 3.18; Cu 0.00 2.23 5.06; Cu -0.01 0.39 -5.55; Cu 0.00 5.56 0.48; Cu 0.00 4.74 -2.97; Cu 1.78 -1.36 -5.14; Cu -1.80 -1.36 -5.14; Cu -0.01 -3.06 -4.73; Cu 0.00 -5.63 -0.40; Cu 0.00 -4.82 3.20; Cu 3.58 -1.39 4.36; Cu -3.58 -1.39 4.36; Cu 0.00 0.00 6.41; Cu 0.00 -3.52 5.40; Cu -1.79 -1.82 5.94; Cu 1.79 -1.82 5.94; Cu 3.57 2.23 5.05; Cu -3.58 2.23 5.05; Cu 3.57 0.38 -5.55; Cu -3.58 0.38 -5.55; Cu 1.78 4.31 -4.73; Cu -1.80 4.31 -4.73; Cu 1.78 2.20 -6.02; Cu -1.80 2.20 -6.01; Cu 1.78 -4.77 -4.31; Cu -1.80 -4.77 -4.31; Cu 1.79 3.85 5.40; Cu -1.79 3.85 5.40; Cu 0.00 6.91 -1.68; Cu -0.01 -1.86 -6.90; Cu 0.00 -6.98 1.68; Cu 1.79 1.74 6.82; Cu -1.79 1.74 6.82; Cu 3.57 0.00 6.41; Cu -3.58 0.00 6.41; Cu 1.78 -0.01 -7.22; Cu -1.80 -0.01 -7.22; Cu -0.01 -6.53 -3.86; Cu 1.78 -3.47 -6.56; Cu -0.01 3.90 -6.56; Cu -1.80 -3.47 -6.56; Cu -0.01 1.77 -7.60; Cu -0.01 6.01 -5.14; Cu -0.01 -5.17 -6.02; Cu 0.00 -2.21 7.64; Cu 3.57 -1.86 -6.90; Cu -3.59 -1.86 -6.90; Cu 0.00 3.44 7.23; Cu 0.00 5.56 5.94; Cu 1.78 -0.46 8.10; Cu -1.79 -0.46 8.10; Cu 1.78 -3.93 7.23; Cu -1.79 -3.93 7.23; Cu 0.00 -6.98 4.73; Cu 3.57 1.77 -7.60; Cu -3.59 1.77 -7.60; Cu 0.00 1.29 8.56; Cu 3.57 -2.21 7.64; Cu -3.58 -2.21 7.64; Cu -0.01 -0.37 -8.75; Cu 0.00 -5.63 6.82; Cu 1.78 -2.18 -8.75; Cu -1.80 -2.18 -8.75; Cu 3.57 1.29 8.56; Cu -3.58 1.29 8.56; Cu 3.57 -0.37 -8.75; Cu -3.59 -0.37 -8.75; Cu 1.78 3.34 -8.75; Cu -1.80 3.34 -8.75; Cu -0.01 -4.03 -8.75; Cu 1.78 3.01 8.98; Cu -1.79 3.01 8.98; Cu -0.01 -0.91 9.82; Cu 1.78 -2.64 9.39; Cu -1.79 -2.64 9.39; Cu 0.00 -4.36 8.98; Cu -0.01 1.77 -9.91; Cu -0.01 5.19 -8.75; Cu -0.01 7.36 -7.22; Cu 1.78 -0.01 -10.28; Cu -1.80 -0.01 -10.28; Cu 1.78 0.84 10.27; Cu -1.79 0.84 10.27; Cu 3.57 -0.91 9.82; Cu -3.58 -0.91 9.82; Cu -0.01 4.74 9.39; Cu 0.00 6.91 8.10; Cu 3.57 1.77 -9.91; Cu -3.59 1.77 -9.91; Cu -0.01 -1.86 -10.60; Cu -0.01 2.59 10.73; Cu 3.57 -1.86 -10.60; Cu -3.59 -1.86 -10.60; Cu -0.01 -3.06 11.14; Cu 1.78 -3.47 -10.95; Cu -0.01 3.90 -10.95; Cu -1.80 -3.47 -10.95; Cu 1.78 -1.36 11.56; Cu -1.80 -1.36 11.56; Cu 1.78 2.20 -11.49; Cu -1.80 2.20 -11.49; Cu 1.78 -4.78 10.73; Cu -1.80 -4.78 10.73; Cu -0.01 0.38 -11.96; Cu 1.78 4.31 11.14; Cu -1.80 4.31 11.14; Cu -0.01 -6.53 10.27; Cu 3.57 0.38 -11.96; Cu -3.58 0.38 -11.96; Cu -0.01 -5.18 -11.49; Cu -0.01 7.36 -10.28; Cu -0.01 6.01 11.56"}, "run_times": ["relaxations with the learned potential PET-MAD, which propose the guest's sites, 3 runs (108 to 162 atoms): 90 to 289 s each on 16 vCPUs (AMD EPYC, Intel Xeon).", "r²SCAN relaxation, 4 runs (108 to 109 atoms): 104 to 298 s each on 8 vCPUs (AMD EPYC).", "r²SCAN single point, with a search for lower electronic states, in the DFT code, 3 runs (108 to 162 atoms): 27 to 88 s each on one H200.", "PBEsol stresses of the perfect crystal, for its lattice, in the DFT code (1 atoms): 4 s on 16 vCPUs (AMD EPYC).", "PBEsol single point, with a search for lower electronic states, in the DFT code, 2 runs (108 atoms): 322 to 393 s each on 8 vCPUs (AMD EPYC).", "RPBE stresses of the perfect crystal, for its lattice, in the DFT code (1 atoms): 5 s on 16 vCPUs (AMD EPYC).", "RPBE single point, with a search for lower electronic states, in the DFT code, 2 runs (108 atoms): 355 to 446 s each on 8 vCPUs (AMD EPYC).", "r²SCAN relaxation, 12 runs (162 to 163 atoms): 97 to 1,316 s each on 16 vCPUs (AMD EPYC, Intel Xeon, Intel Xeon 6975P-C).", "r²SCAN single point, with a search for lower electronic states, in the DFT code (162 atoms): 818 s on 16 vCPUs (AMD EPYC).", "r²SCAN relaxation, 7 runs (162 atoms): 10 to 26 s each on one H100.", "r²SCAN single point, with a search for lower electronic states, in the DFT code, 9 runs (162 atoms): 47 to 69 s each on one H100.", "PBEsol single point, with a search for lower electronic states, in the DFT code, 2 runs (162 atoms): 35 to 36 s each on one H100.", "PBEsol single point, with a search for lower electronic states, in the DFT code (162 atoms): 23 s on one H200.", "RPBE single point, with a search for lower electronic states, in the DFT code, 2 runs (162 atoms): 37 to 42 s each on one H100.", "RPBE single point, with a search for lower electronic states, in the DFT code (162 atoms): 25 s on one H200.", "r²SCAN relaxation (162 atoms): 12 s on one H200.", "PBEsol single point, with a search for lower electronic states, in the DFT code (162 atoms): 608 s on 16 vCPUs (AMD EPYC).", "RPBE single point, with a search for lower electronic states, in the DFT code (162 atoms): 681 s on 16 vCPUs (Intel Xeon)."]}